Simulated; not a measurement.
{"property": "segregation of a dopant, solute or vacancy to a planar fault", "host": "Ru", "host_structure": "hcp", "fault": "coherent twin boundary on (1 0 -1 1)", "guest": "Se on a site of Ru", "series": ["Guests on sites of Ru at the coherent twin boundary on (1 0 -1 1) in hcp Ru"], "definition": "A segregation energy is that of the cell with the guest at a site, less that with it at the reference, 8.4 Å from the fault's middle. A negative one means that the fault binds the guest. The crystal is mirrored across the boundary.", "method": "r²SCAN, with plane waves and PAW, in a fixed periodic cell of 252 sites, in which the faults lie 19 Å apart and the guest 9.7 Å from its images. The learned potential PET-MAD, which knows no charge, relaxed 15 starts, with the guest or its neighbours pushed off each site. r²SCAN relaxed every atom, from each ideal site, keeping each start's symmetry. The plane waves faded out smoothly about a cutoff of 450 eV, with Gaussian smearing of 0.2 eV, and energies are taken to zero width. It was relaxed on 4×3×1 k-points, and its energy is on 7×6×1 (generalised). The DFT code's search for lower electronic states ran on each final structure, on the coarser mesh, and included magnetic ones. PBEsol and RPBE repeated the main sites as single points on r²SCAN's structures, at 360 and 360 eV. The structures were scaled by 0.996 for PBEsol and 1.011 for RPBE, which brings the pure host to that functional's own volume. There is no spin–orbit coupling, and no vibration or temperature. Neighbours are listed out to 3.22 Å, or to 1.22 times the nearest one's distance if that is more.", "known_errors": "These segregation energies haven't been checked against measurements. Wider or longer cells, or denser k-meshes, moved the energies of ten substitutional solutes in nonmagnetic elemental metals by 0.005 eV (5%) on average, and at most by 0.02. Larger cells weren't tried in compounds. A search with three times the starts and no symmetry changed one of 13 cases drawn at random, none of them an interstitial, by over 0.01 eV. That was Ni in TiN, by 0.06, which can leave its site in several directions. A metal's expansion is an estimate, corrected by the finer mesh's stress and a guessed stiffness, and can differ by 0.05 Å from its relaxed structure's.", "segregation_energy_on_the_tighter_site_in_the_fault's_middle_plane_eV": {"r2SCAN": -0.877, "PBEsol": -0.877, "RPBE": -0.789}, "agreement": "The methods agree on the sign. They span 0.088, or 10% of their mean size.", "sites": [{"height_ang": 0.0, "segregation_energy_eV": {"r2SCAN": -0.877, "PBEsol": -0.877, "RPBE": -0.789}, "r2SCAN": {"without_the_guest": {"neighbours_ang": "2 Ru at 2.526, 4 Ru at 2.610, 2 Ru at 2.617, 1 Ru at 2.623, 2 Ru at 2.704", "bader_charge_e": 0.0}, "neighbours_ang": "2 Ru at 2.515, 1 Ru at 2.627, 4 Ru at 2.659, 2 Ru at 2.688, 2 Ru at 2.726", "move_off_the_site_ang": 0.04, "bader_charge_e": -0.37, "segregation_on_the_coarser_mesh_eV": -0.928}}, {"height_ang": 0.0, "segregation_energy_eV": {"r2SCAN": 0.004, "PBEsol": -0.005, "RPBE": -0.028}, "r2SCAN": {"without_the_guest": {"neighbours_ang": "2 Ru at 2.617, 1 Ru at 2.623, 2 Ru at 2.704, 4 Ru at 2.726, 4 Ru at 2.886", "bader_charge_e": 0.0}, "neighbours_ang": "1 Ru at 2.609, 2 Ru at 2.623, 6 Ru at 2.767, 4 Ru at 2.970", "move_off_the_site_ang": 0.04, "bader_charge_e": -0.32, "segregation_on_the_coarser_mesh_eV": -0.048}}, {"height_ang": -1.89, "segregation_energy_eV": {"r2SCAN": -0.17}, "r2SCAN": {"without_the_guest": {"neighbours_ang": "3 Ru at 2.609, 1 Ru at 2.675, 2 Ru at 2.685, 2 Ru at 2.704, 2 Ru at 2.716, 2 Ru at 2.726", "bader_charge_e": -0.01}, "neighbours_ang": "1 Ru at 2.516, 2 Ru at 2.638, 1 Ru at 2.665, 2 Ru at 2.708, 2 Ru at 2.755, 2 Ru at 2.814, 2 Ru at 2.841", "move_off_the_site_ang": 0.08, "bader_charge_e": -0.34, "segregation_on_the_coarser_mesh_eV": -0.215}}, {"height_ang": -8.07, "segregation_energy_eV": {"r2SCAN": 0.003}, "r2SCAN": {"without_the_guest": {"neighbours_ang": "6 Ru at 2.642, 6 Ru at 2.705", "bader_charge_e": 0.0}, "neighbours_ang": "2 Ru at 2.671, 1 Ru at 2.678, 2 Ru at 2.683, 1 Ru at 2.693, 4 Ru at 2.752, 2 Ru at 2.758", "move_off_the_site_ang": 0.01, "bader_charge_e": -0.34, "segregation_on_the_coarser_mesh_eV": -0.006}}, {"height_ang": -8.41, "role": "the reference", "stands_at_eV": 0.0, "r2SCAN": {"without_the_guest": {"neighbours_ang": "6 Ru at 2.643, 4 Ru at 2.702, 2 Ru at 2.705", "bader_charge_e": 0.0}, "neighbours_ang": "1 Ru at 2.667, 3 Ru at 2.681, 2 Ru at 2.686, 2 Ru at 2.733, 2 Ru at 2.748, 2 Ru at 2.776", "move_off_the_site_ang": 0.02, "bader_charge_e": -0.34}}], "relaxation_volume_at_the_reference_from_the_cell's_pressure_r2SCAN_ang3": 2.6, "clean_fault_r2SCAN": {"energy_mJ_per_m2": 589, "expansion_along_the_normal_ang": 0.06, "volume_for_each_site_ang3": 13.55}, "perfect_crystal_r2SCAN": {"space_group": "P6_3/mmc (194)", "unstrained_cell_to_which_the_indices_refer": {"a_ang": 2.704, "b_ang": 2.704, "c_ang": 4.263, "alpha": 90.0, "beta": 90.0, "gamma": 120.0}, "bulk_modulus_at_fixed_shape_and_sites_GPa": 338}, "structures_r2SCAN": {"about": "The atoms are those nearest the guest, in Å from it, with z along the fault's normal.", "cell_ang": [[0.0, -9.727, 0.0], [9.465, 4.864, 0.0], [0.0, 0.0, 37.078]], "at_a_height_of_0.0_ang": ["Se 0.000 0.000 0.000", "Ru 0.000 -1.131 -2.247", "Ru 0.000 -1.131 2.247", "Ru 0.000 2.627 0.000", "Ru 1.405 1.175 -1.928", "Ru 1.405 1.175 1.928", "Ru -1.405 1.175 -1.928", "Ru -1.405 1.175 1.928", "Ru 1.353 -2.322 0.000", "Ru -1.353 -2.322 0.000", "Ru 2.726 -0.037 0.000", "Ru -2.726 -0.037 0.000", "Ru 2.709 -1.134 -2.284", "Ru 2.709 -1.134 2.284", "Ru -2.709 -1.134 -2.284", "Ru -2.709 -1.134 2.284", "Ru -2.711 2.583 0.000", "Ru 2.711 2.583 0.000", "Ru 0.000 -3.704 -1.874", "Ru 0.000 -3.704 1.874", "Ru 1.351 -0.008 -4.297", "Ru 1.351 -0.008 4.297", "Ru -1.351 -0.008 -4.297", "Ru -1.351 -0.008 4.297", "Ru 0.000 2.248 -3.971", "Ru 0.000 2.248 3.971", "Ru -1.351 3.737 -2.274", "Ru -1.351 3.737 2.274", "Ru 1.351 3.737 -2.274", "Ru 1.351 3.737 2.274"], "at_the_reference": ["Se 0.000 0.000 0.000", "Ru 0.000 -2.647 0.324", "Ru -1.365 -1.498 -1.754", "Ru 1.365 -1.498 -1.754", "Ru 0.000 1.159 2.419", "Ru 1.364 2.289 0.335", "Ru -1.364 2.289 0.335", "Ru -1.385 -1.120 2.072", "Ru 1.385 -1.120 2.072", "Ru 2.748 0.012 -0.005", "Ru -2.748 0.012 -0.005", "Ru 1.369 1.165 -2.115", "Ru -1.369 1.165 -2.115", "Ru -2.704 -2.603 0.326", "Ru 2.704 -2.603 0.326", "Ru 2.704 1.141 2.385", "Ru -2.704 1.141 2.385", "Ru 0.000 -0.355 -3.781", "Ru 0.000 3.389 -1.728", "Ru 0.000 -3.711 -2.065", "Ru 0.000 3.747 2.030", "Ru -1.353 -3.733 2.384", "Ru 1.353 -3.733 2.384", "Ru 1.354 0.013 4.437", "Ru -1.354 0.013 4.437", "Ru -4.062 -1.480 -1.733", "Ru 4.062 -1.480 -1.733", "Ru 4.060 2.268 0.330", "Ru -4.060 2.268 0.330", "Ru -2.707 -0.355 -3.787"]}, "run_times": ["r²SCAN relaxation of the perfect crystal, in the DFT code (2 atoms): 19 s on 8 vCPUs (AMD EPYC).", "a search of a boundary's structures on the learned potential PET-MAD (36 atoms): 39 s on 16 vCPUs (Intel Xeon).", "r²SCAN relaxation of a fault, with single points of it and of the perfect crystal, in the DFT code (36 atoms): 875 s on 16 vCPUs (AMD EPYC).", "a search of a guest's sites and forms on the learned potential PET-MAD (252 atoms): 114 s on 16 vCPUs (AMD EPYC).", "r²SCAN runs of the wide cell without a guest, in the DFT code, 2 runs (252 atoms): 1,045 to 3,319 s each on 16 vCPUs (AMD EPYC 9755, Intel Xeon).", "r²SCAN relaxation and single point of a guest at one site, in the DFT code, 5 runs (252 atoms): 4,776 to 13,278 s each on 32 vCPUs (AMD EPYC 9755, Intel Xeon).", "PBEsol search for the perfect crystal's volume, in the DFT code (2 atoms): 7 s on 8 vCPUs (AMD EPYC).", "PBEsol single points on r²SCAN's structures, in the DFT code, 3 runs (252 atoms): 47 to 75 s each on one H100.", "RPBE search for the perfect crystal's volume, in the DFT code (2 atoms): 9 s on 8 vCPUs (AMD EPYC).", "RPBE single points on r²SCAN's structures, in the DFT code, 3 runs (252 atoms): 50 to 53 s each on one H100."]}